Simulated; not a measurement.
{"material": "I23 Bi₁₂GeO₂₀(110) on Ia-3 Dy₂O₃(110)", "family": "junctions of semiconductors and insulators", "design": {"substrate": "Dy2O3", "film": "Bi12GeO20", "fit": 1}, "method": "One abrupt interface between two stoichiometric slabs in vacuum, at 0 K, with the film strained to the substrate. Indices are on the axes of each space group's standard setting. Each crystal was relaxed beforehand in r²SCAN+rVV10 in VASP. The learned potential PET-MAD ranked its faces and endings, and with D3 chose the arrangement, and but for magnetic metals and some other magnets set the film's thinning and inner displacements and each slab's far face, which DFT holds as they are. r²SCAN+rVV10 in our DFT code (PAW, 480 eV, dipole correction) relaxed up to 6 Å on each side of the interface, and the same atoms of each slab alone, for up to three pairs of endings. The values are those of the pair with the highest work of separation less the cost of its two cuts, which is the potential's less what the bare slabs gain in DFT. Band edges are those of the unstrained bulk crystals in HSE06, plus any spin–orbit shift, lined up by the atoms' potentials in each slab's middle, and followed to the interface along any field there. The spin–orbit shifts of Bi₁₂GeO₂₀ are HSE06's own, on that build. They're how far the whole zone's edges move, against the mean potential, when the coupling is turned on. The spin–orbit shifts of Dy₂O₃ are from r²SCAN in VASP.", "check_against_measurements": {"summary": "The valence offsets were compared with published measurements on 103 pairs, whatever face was measured, and the conduction offsets on 40, many of them derived from measured gaps. They were 0.91 and 0.93 eV off (root mean square). Half of the valence offsets were within 0.38 eV, but 19 missed by over 1 eV, and the worst by 3.9 eV. Sorted afterwards, those with a face that is said to be made neutral by a partly filled plane, or with a warning of a field, did no better than predicting no change, and those with a gap of over 6 eV were about 1.2 eV off. The work and the dipole are unchecked. About a fifth of the library was added after this comparison: most of its magnets, ordered alloys and semimetals, every crystal of over 24 atoms, and those with Pr, Nd or a noble gas.", "properties": {"valence offset": {"bar": "missed, with a mean error in a change of 0.92 eV, against a bar of 0.35 and 1.76 for predicting no change", "least_change_taken_as_resolved": "0.95 eV"}, "conduction offset": {"bar": "missed, with a mean error in a change of 0.70 eV, against a bar of 0.35 and 1.42 for predicting no change", "least_change_taken_as_resolved": "0.95 eV"}}}, "known_limit": "Where our DFT code holds a lanthanide's 4f shell in the core, it uses pslibrary's PAW files with an added f projector. That projector was set by agreement with VASP, so a repeat in VASP isn't wholly independent.", "warnings": ["The 4f electrons of Dy are held in the core, as for a trivalent atom, by pslibrary's PAW files with an added f projector that was set by agreement with VASP.", "Only those faces of Dy₂O₃ that have small cells were tried, so it may have one of lower energy.", "Only those faces of Bi₁₂GeO₂₀ that have small cells were tried, so it may have one of lower energy.", "Nothing tests how far the two crystals would react in time, or whether this interface could be grown. Other faces, endings or oxygen contents can give very different values."], "caution": "Some of these results are doubtful; see the notes after them.", "substrate": {"formula": "Dy2O3", "space_group": "Ia-3", "lattice_lengths_A": null, "face": "(110)", "cells_in_the_ending": 1, "outer_planes_before_relaxing": "Dy₃O₃, DyO₃ at 0.4 Å, DyO₃ at 1.9 Å, Dy₃O₂ at 2.2 Å", "on_the_relaxed_bare_face": "each element's outermost atom lies at a depth of 0.0 Å for O and 0.0 Å for Dy", "hse06_gap_eV": 5.49, "r2scan_rvv10_gap_without_spin_orbit_coupling_eV": 4.43, "spin_orbit_coupling_included": true, "bare_ionisation_energy_eV": 5.86, "bare_electron_affinity_eV": 0.37}, "film": {"formula": "Bi12GeO20", "space_group": "I23", "lattice_lengths_A": [10.113, 10.113, 10.113], "face": "(110)", "cells_in_the_ending": 1, "outer_planes_before_relaxing": "Bi, O₄ at 0.9 Å, Bi₂ at 1.3 Å, O₂ at 1.8 Å (the cut goes through a plane of Bi₂, and leaves it partly filled, with Bi)", "on_the_relaxed_bare_face": "each element's outermost atom lies at a depth of 0.0 Å for Bi, 0.2 Å for O and 3.0 Å for Ge", "note": "The lattice lengths are the unstrained crystal's, and the bare levels the strained film's.", "hse06_gap_eV": 3.22, "r2scan_rvv10_gap_without_spin_orbit_coupling_eV": 2.82, "spin_orbit_coupling_included": true, "bare_ionisation_energy_eV": 6.37, "bare_electron_affinity_eV": 3.15}, "fit": null, "values": {"valence_offset_eV": 0.43, "conduction_offset_eV": -1.85, "work_of_separation_J_per_m2": 1.27, "shortest_distance_across_A": 2.18, "interface_dipole_eV": 0.94, "alignment": "straddling (type I), with the lower conduction edge in Bi₁₂GeO₂₀ and the higher valence edge in Bi₁₂GeO₂₀"}, "standard_errors": {"valence_offset_eV": 0.2, "conduction_offset_eV": 0.2, "interface_dipole_eV": 0.1, "shortest_distance_across_A": 0.01}, "definitions": {"valence_offset_eV": "The film's valence edge less the substrate's.", "conduction_offset_eV": "The film's conduction edge less the substrate's.", "work_of_separation_J_per_m2": "The energy to part the interface into two relaxed slabs, with the film still strained.", "shortest_distance_across_A": "The shortest distance between an atom of the substrate and one of the film.", "interface_dipole_eV": "How far joining raises the film's levels against the substrate's, from where a common vacuum level puts them.", "standard_errors": "Rough allowances for tied endings, a field in a slab, charge in r²SCAN's bands or a semimetal's gap on the k-mesh. They aren't statistical, and leave out the method's own error."}, "search": ["the learned potential PET-MAD, with D3's dispersion, relaxed 64 placings of 2 pairs of endings, and has a work of separation of 1.29 J/m² for this one", "Dy₂O₃ ends, before relaxing and in one cell of its face, in Dy₃O₃, DyO₃ at 0.4 Å, DyO₃ at 1.9 Å, Dy₃O₂ at 2.2 Å", "Bi₁₂GeO₂₀ ends, before relaxing and in one cell of its face, in Bi, O₄ at 0.9 Å, Bi₂ at 1.3 Å, O₂ at 1.8 Å (the cut goes through a plane of Bi₂, and leaves it partly filled, with Bi)", "Bi₁₂GeO₂₀ is chiral, and the search may have laid it in either hand", "the potential has no spin, and was given Y in place of Dy"], "other_endings": ["in the same DFT with Dy₂O₃ ending in DyO₃, Dy₃O₂ at 0.4 Å, O at 0.6 Å, Dy₃O₃ at 2.1 Å, which ranks 0.01 J/m² behind: valence offset +0.82 eV, conduction offset −1.45 eV, dipole +1.13 eV and work of separation 1.26 J/m², with a bare ionisation energy of 6.06 eV for Dy₂O₃ and O–Dy nearest across (its joined cell's furthest atom, of O, moved 0.58 Å; less sure, for a slab that may have changed form)", "another pair of endings ties with the first, in this ranking or in the potential's alone, so its values could have come first"], "bonding": "shortest distance across 2.18 Å (Bi–O, the film's atom first); contacts within 1.17 times their covalent radii and 0.7 Å of both atoms' shortest: Bi–O 3.8 per nm² at 2.18–2.38 Å, O–Dy 5.1 per nm² at 2.22–2.47 Å", "structure": {"cell_A": [[9.154, 0.0, 0.0], [-3.051, 8.63, 0.0], [0.0, 0.0, 53.76]], "symbols": "O Dy O O Dy Dy O O Dy O Dy O O O Dy Dy O O O Dy O Dy O O Dy Dy O O Dy O Dy O O O Dy Dy O O O Dy O Dy O O Dy Dy O O Dy O Dy O O O Dy Dy O O O Dy O Dy O O Dy Dy O O Dy O Dy O O O Dy Dy O O O Dy O Dy O O Dy Dy O O Dy O Dy O O O Dy Dy O O O Dy Bi O O O O Bi Bi O O O Bi Bi Bi O Ge O O O O O Bi Bi Bi O O O Bi Bi O O O O Bi Bi O O O O Bi Bi O O O Bi Bi Bi O Ge O O O O O Bi Bi Bi O O O Bi Bi O O O O Bi Bi O O O O Bi Bi O O O Bi Bi Bi O Ge O O O O O Bi Bi Bi O O O Bi Bi O O O O Bi", "substrate_atoms": 100, "positions_from_the_learned_potential_A": [[0.85, 4.25, 7.35], [4.31, 0.21, 7.54], [3.82, 2.33, 7.41], [6.64, 5.92, 7.57], [1.54, 2.22, 7.72], [4.6, 6.52, 7.75], [2.44, 6.97, 7.61], [-0.66, 1.95, 7.92], [-1.24, 4.16, 7.9], [2.26, 0.02, 7.96], [1.72, 5.34, 9.06], [5.24, 7.82, 9.3], [5.24, 0.81, 9.36], [4.03, 5.22, 9.34], [4.4, 2.99, 9.45], [-1.71, 7.25, 9.38], [6.59, 3.38, 9.6], [2.08, 3.1, 9.64], [-0.47, 5.39, 9.6], [7.47, 1.25, 9.7], [-0.73, 8.53, 11.01], [4.37, 6.62, 11.13], [2.05, 6.43, 11.09], [-0.46, 2.31, 11.28], [-1.51, 4.32, 11.35], [1.52, 8.63, 11.37], [6.58, 6.33, 11.42], [4.05, 2.21, 11.58], [1.73, 2.02, 11.58], [6.84, 0.07, 11.68], [-1.33, 7.41, 12.98], [6.58, 3.23, 13.05], [4.05, 5.57, 13.06], [-0.47, 5.25, 13.14], [1.72, 5.67, 13.22], [7.82, 1.36, 13.22], [2.05, 3.46, 13.3], [0.85, 7.83, 13.37], [0.85, 0.8, 13.38], [4.38, 3.38, 13.46], [3.9, 8.62, 14.77], [7.43, 4.45, 14.85], [-2.32, 6.71, 14.86], [3.78, 1.84, 15.0], [4.58, 6.47, 15.09], [1.53, 2.16, 15.09], [-0.73, 2.48, 15.18], [2.32, 6.24, 15.32], [1.72, 8.49, 15.33], [5.25, 4.32, 15.41], [7.82, 0.94, 16.72], [2.2, 3.51, 16.79], [-0.85, 5.11, 16.8], [1.0, 0.86, 16.88], [-1.72, 7.27, 16.96], [4.38, 2.96, 16.96], [0.47, 7.7, 17.03], [5.11, 7.37, 17.11], [5.63, 1.09, 17.12], [1.33, 5.53, 17.2], [5.38, 4.23, 18.51], [1.33, 2.3, 18.58], [8.16, 2.11, 18.59], [2.58, 6.61, 18.74], [4.58, 0.0, 18.83], [-1.53, 4.32, 18.83], [3.53, 2.02, 18.91], [-2.05, 6.52, 19.06], [4.77, 6.33, 19.07], [0.73, 4.4, 19.14], [4.77, 3.09, 20.46], [0.48, 7.55, 20.55], [0.98, 1.26, 20.51], [5.63, 0.92, 20.63], [7.83, 1.33, 20.7], [1.72, 5.68, 20.74], [5.12, 7.75, 20.77], [6.96, 3.54, 20.85], [3.89, 5.11, 20.85], [-1.72, 7.71, 20.91], [0.8, 4.43, 22.37], [4.4, 0.11, 22.36], [3.77, 2.37, 22.28], [6.87, 6.22, 22.57], [1.5, 2.25, 22.54], [4.55, 6.46, 22.63], [2.35, 6.77, 22.7], [8.42, 1.97, 22.77], [-1.38, 4.19, 22.75], [2.2, 0.12, 22.85], [1.81, 5.21, 24.37], [5.19, 7.97, 24.06], [5.18, 0.81, 24.33], [4.14, 5.05, 24.35], [4.23, 2.83, 24.41], [-1.85, 7.6, 24.32], [6.54, 3.35, 24.32], [2.06, 3.03, 24.5], [-0.26, 6.14, 24.94], [7.28, 1.2, 24.59], [4.75, 6.58, 46.41], [-2.54, 7.91, 46.15], [6.09, 5.23, 45.63], [6.5, 1.75, 45.99], [0.21, 6.2, 45.78], [8.56, 1.18, 45.42], [1.41, 4.41, 45.46], [3.09, 5.65, 45.17], [4.42, 8.03, 44.8], [2.65, 2.51, 44.68], [-1.49, 6.63, 44.73], [5.66, 3.09, 44.67], [2.15, 8.05, 44.41], [7.72, 3.49, 44.13], [2.23, 1.42, 43.4], [-0.16, 8.41, 43.56], [0.42, 1.18, 43.35], [1.01, 4.66, 43.37], [5.73, 1.24, 43.33], [2.61, 7.15, 42.55], [-0.72, 3.64, 42.2], [2.93, 5.03, 42.35], [5.41, 7.91, 42.0], [2.75, 2.04, 41.83], [-1.42, 5.64, 41.74], [6.07, 3.39, 41.49], [5.39, 1.42, 41.21], [-0.1, 7.12, 41.05], [7.51, 0.78, 40.89], [1.63, 5.03, 40.71], [4.67, 6.22, 40.74], [-2.02, 8.23, 40.63], [1.35, 1.71, 39.95], [5.95, 4.92, 39.78], [4.07, 3.93, 39.09], [3.0, 0.93, 38.99], [-0.17, 6.3, 39.04], [6.06, 1.8, 38.83], [2.37, 5.36, 38.69], [7.38, 0.01, 38.51], [-0.09, 1.22, 38.2], [1.41, 3.62, 38.03], [5.76, 6.46, 37.84], [4.37, 2.22, 37.69], [-0.64, 7.52, 37.43], [-0.7, 3.63, 37.46], [1.44, 8.11, 37.19], [5.24, 5.58, 36.39], [5.78, 3.89, 36.48], [3.47, 5.52, 36.3], [7.09, 0.34, 36.36], [-0.31, 5.57, 36.41], [-0.25, 2.84, 35.58], [2.34, 7.95, 35.31], [-0.11, 0.68, 35.35], [2.37, 3.64, 35.08], [5.9, 6.37, 34.94], [4.69, 1.31, 34.76], [-0.14, 7.72, 34.58], [-0.71, 5.73, 34.25], [6.0, 2.81, 34.09], [1.41, 5.1, 33.93], [7.73, 0.71, 33.75], [1.62, 1.91, 33.78], [4.09, 3.91, 33.67], [4.4, 6.03, 33.0], [2.9, 0.61, 32.82], [-2.04, 8.25, 32.13], [6.05, 5.25, 32.03], [5.94, 1.98, 32.08], [-0.04, 6.12, 31.87], [8.47, 1.05, 31.73], [1.27, 4.33, 31.56], [2.91, 5.61, 31.25], [4.49, 7.94, 31.04], [2.74, 2.17, 30.98], [-1.71, 6.6, 30.72], [5.48, 3.24, 30.51], [2.35, 7.91, 30.59], [7.56, 3.57, 30.14], [2.28, 1.26, 29.54], [-0.28, 8.2, 29.72], [0.52, 1.34, 29.39], [0.95, 4.6, 29.37], [5.73, 1.32, 29.4], [2.56, 7.21, 28.67], [-0.45, 3.36, 28.39], [3.0, 5.13, 28.25], [5.46, 8.13, 27.87], [3.06, 1.97, 28.15], [-1.41, 5.22, 27.62], [5.06, 3.26, 26.7], [5.0, 1.19, 27.43], [-0.06, 6.71, 27.03], [7.39, 0.94, 26.8], [1.69, 5.32, 26.64], [4.65, 6.2, 27.2], [-2.07, 7.92, 26.51], [5.96, 5.05, 25.92]], "relaxed_positions_A": [[0.85, 4.25, 7.35], [4.31, 0.21, 7.54], [3.82, 2.33, 7.41], [6.64, 5.92, 7.57], [1.54, 2.22, 7.72], [4.6, 6.52, 7.75], [2.44, 6.97, 7.61], [-0.66, 1.95, 7.92], [-1.24, 4.16, 7.9], [2.26, 0.02, 7.96], [1.72, 5.34, 9.06], [5.24, 7.82, 9.3], [5.24, 0.81, 9.36], [4.03, 5.22, 9.34], [4.4, 2.99, 9.45], [-1.71, 7.25, 9.38], [6.59, 3.38, 9.6], [2.08, 3.1, 9.64], [-0.47, 5.39, 9.6], [7.47, 1.25, 9.7], [-0.73, 8.53, 11.01], [4.37, 6.62, 11.13], [2.05, 6.43, 11.09], [-0.46, 2.31, 11.28], [-1.51, 4.32, 11.35], [1.52, 8.63, 11.37], [6.58, 6.33, 11.42], [4.05, 2.21, 11.58], [1.73, 2.02, 11.58], [6.84, 0.07, 11.68], [-1.33, 7.41, 12.98], [6.58, 3.23, 13.05], [4.05, 5.57, 13.06], [-0.47, 5.25, 13.14], [1.72, 5.67, 13.22], [7.82, 1.36, 13.22], [2.05, 3.46, 13.3], [0.85, 7.83, 13.37], [0.85, 0.8, 13.38], [4.38, 3.38, 13.46], [3.9, 8.62, 14.77], [7.43, 4.45, 14.85], [-2.32, 6.71, 14.86], [3.78, 1.84, 15.0], [4.58, 6.47, 15.09], [1.53, 2.16, 15.09], [-0.73, 2.48, 15.18], [2.32, 6.24, 15.32], [1.72, 8.49, 15.33], [5.25, 4.32, 15.41], [7.82, 0.94, 16.72], [2.2, 3.51, 16.79], [-0.85, 5.11, 16.8], [1.0, 0.86, 16.88], [-1.72, 7.27, 16.96], [4.38, 2.96, 16.96], [0.47, 7.7, 17.03], [5.11, 7.37, 17.11], [5.63, 1.09, 17.12], [1.33, 5.53, 17.2], [5.38, 4.23, 18.51], [1.33, 2.3, 18.58], [8.16, 2.11, 18.59], [2.58, 6.61, 18.74], [4.58, 0.0, 18.83], [-1.53, 4.32, 18.83], [3.53, 2.02, 18.91], [-2.05, 6.52, 19.06], [4.77, 6.33, 19.07], [0.73, 4.4, 19.14], [4.77, 3.09, 20.45], [0.48, 7.54, 20.54], [0.98, 1.25, 20.5], [5.63, 0.92, 20.63], [7.83, 1.33, 20.69], [1.73, 5.68, 20.73], [5.12, 7.75, 20.76], [6.96, 3.54, 20.84], [3.89, 5.11, 20.84], [-1.73, 7.71, 20.91], [0.81, 4.43, 22.36], [4.39, 0.11, 22.35], [3.77, 2.37, 22.27], [6.88, 6.22, 22.56], [1.51, 2.26, 22.51], [4.55, 6.46, 22.61], [2.35, 6.77, 22.69], [8.43, 1.98, 22.75], [-1.37, 4.19, 22.73], [2.2, 0.13, 22.84], [1.81, 5.22, 24.35], [5.19, 7.98, 24.04], [5.2, 0.81, 24.31], [4.14, 5.04, 24.33], [4.23, 2.82, 24.39], [-1.85, 7.6, 24.31], [6.54, 3.36, 24.3], [2.06, 3.04, 24.48], [-0.26, 6.14, 24.92], [7.28, 1.2, 24.57], [4.74, 6.58, 46.37], [-2.55, 7.91, 46.12], [6.08, 5.23, 45.59], [6.49, 1.75, 45.95], [0.2, 6.2, 45.74], [8.56, 1.19, 45.38], [1.4, 4.41, 45.42], [3.08, 5.65, 45.14], [4.41, 8.03, 44.76], [2.65, 2.51, 44.64], [-1.5, 6.63, 44.69], [5.65, 3.09, 44.63], [2.15, 8.05, 44.37], [7.71, 3.49, 44.09], [2.22, 1.42, 43.36], [-0.17, 8.41, 43.53], [0.41, 1.18, 43.32], [1.0, 4.66, 43.33], [5.72, 1.24, 43.29], [2.6, 7.15, 42.51], [-0.73, 3.65, 42.16], [2.92, 5.03, 42.31], [5.4, 7.91, 41.97], [2.75, 2.04, 41.8], [-1.43, 5.65, 41.71], [6.06, 3.39, 41.45], [5.38, 1.42, 41.17], [-0.11, 7.13, 41.01], [7.51, 0.78, 40.85], [1.62, 5.03, 40.67], [4.66, 6.22, 40.7], [-2.02, 8.23, 40.59], [1.34, 1.71, 39.92], [5.94, 4.92, 39.74], [4.06, 3.94, 39.05], [2.99, 0.93, 38.95], [-0.17, 6.3, 39.0], [6.06, 1.81, 38.79], [2.36, 5.36, 38.65], [7.37, 0.01, 38.48], [-0.1, 1.22, 38.16], [1.4, 3.62, 37.99], [5.76, 6.46, 37.8], [4.36, 2.22, 37.65], [-0.65, 7.52, 37.39], [-0.7, 3.63, 37.42], [1.43, 8.11, 37.15], [5.23, 5.58, 36.35], [5.77, 3.89, 36.44], [3.46, 5.52, 36.26], [7.08, 0.34, 36.32], [-0.32, 5.58, 36.37], [-0.26, 2.84, 35.54], [2.33, 7.96, 35.27], [-0.12, 0.68, 35.31], [2.36, 3.64, 35.04], [5.89, 6.37, 34.9], [4.68, 1.31, 34.72], [-0.14, 7.72, 34.54], [-0.72, 5.73, 34.21], [5.99, 2.81, 34.06], [1.4, 5.1, 33.89], [7.72, 0.72, 33.71], [1.61, 1.91, 33.75], [4.08, 3.91, 33.63], [4.39, 6.03, 32.96], [2.89, 0.61, 32.78], [-2.04, 8.25, 32.09], [6.04, 5.25, 32.0], [5.93, 1.98, 32.04], [-0.05, 6.12, 31.84], [8.47, 1.05, 31.7], [1.27, 4.33, 31.52], [2.89, 5.62, 31.21], [4.49, 7.94, 31.01], [2.75, 2.19, 30.96], [-1.71, 6.61, 30.68], [5.48, 3.24, 30.47], [2.35, 7.91, 30.57], [7.55, 3.57, 30.11], [2.29, 1.27, 29.51], [-0.25, 8.21, 29.72], [0.53, 1.34, 29.37], [0.94, 4.61, 29.34], [5.74, 1.32, 29.38], [2.58, 7.21, 28.64], [-0.46, 3.35, 28.37], [3.0, 5.13, 28.23], [5.44, 8.13, 27.85], [3.08, 1.99, 28.13], [-1.42, 5.21, 27.61], [5.07, 3.25, 26.68], [5.0, 1.19, 27.41], [-0.06, 6.69, 27.02], [7.39, 0.95, 26.77], [1.7, 5.32, 26.62], [4.64, 6.19, 27.15], [-2.08, 7.92, 26.51], [5.95, 5.04, 25.88]], "largest_force_eV_per_A": 0.075}, "notes_on_the_results": {"warnings": ["Bi₁₂GeO₂₀'s bare levels, and so the dipole, are those of its partly filled plane, and may be far from a real surface's. So may the line-up, where the crystals hardly bond.", "The joined cell has rearranged, moving an atom of O in Bi₁₂GeO₂₀ by 1.3 Å, and another search could end elsewhere.", "In the joined cell, through much of the slab of Bi₁₂GeO₂₀, some distances between neighbours have changed by about 0.3 Å beyond any strain, so it may no longer have the structure that is named.", "The comparison with measurements had no search of the whole zone, and took every spin–orbit shift from r²SCAN, so it doesn't test how the edges of Bi₁₂GeO₂₀ are found here."], "why_null": "Values of lattice_lengths_A and fit that aren't known to be sound are left out."}, "run_times": ["structure search with the learned potential PET-MAD and D3 (199 atoms): 588 s on 16 vCPUs (Intel Xeon).", "r²SCAN+rVV10 potentials and edges of a bulk crystal in our DFT code, 2 runs (33 to 40 atoms): 9 to 10 s each on 16 vCPUs (AMD EPYC).", "HSE06 band edges of a bulk crystal in our DFT code (40 atoms): 116 s on 60 vCPUs (AMD EPYC).", "HSE06 band edges of a bulk crystal in our DFT code (33 atoms): 19 s on 60 vCPUs (AMD EPYC).", "r²SCAN+rVV10 relaxation of a slab in our DFT code, 5 runs (99 to 199 atoms): 74 to 539 s each on 16 vCPUs (AMD EPYC).", "r²SCAN+rVV10 single point of a slab in our DFT code, 2 runs (199 atoms): 276 to 325 s each on 60 vCPUs (Intel Xeon).", "r²SCAN+rVV10 single point of a slab in our DFT code, 3 runs (99 to 100 atoms): 129 to 270 s each on 16 vCPUs (AMD EPYC, Intel Xeon).", "HSE06 band edges of Dy₂O₃, at listed points and over the zone, in our DFT code (40 atoms): 27 s on 16 vCPUs (AMD EPYC).", "HSE06 band edges of Bi₁₂GeO₂₀, at listed points and over the zone, in our DFT code (33 atoms): 41 s on 16 vCPUs (AMD EPYC).", "HSE06 band edges of Bi₁₂GeO₂₀ over the zone, without and with spin–orbit coupling, each started from r²SCAN, in our DFT code (33 atoms): 782 s on 16 vCPUs (Intel Xeon)."]}